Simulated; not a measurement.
{"material": "amorphous Si₉₄Sr₆ oxide", "family": "silicate, aluminate and oxynitride glasses", "design": {"Al": 0, "Mg": 0, "Sr": 6, "La": 0, "Y": 0, "Sc": 0, "Ta": 0, "Ti": 0, "nitrogen": 0}, "nominal_atomic_percent": {"Si": 31.97, "Sr": 2.04, "O": 65.99}, "method": "One small cell of this glass, which a learned potential quenched from the melt. r²SCAN in the DFT code relaxed the atoms without spin, in a cell whose volume the potential had set, and HSE06 was run on the result. A gap lies between a cell's highest filled and lowest empty levels at Γ, so tail and defect states count. The formation energy is from the elements' crystals and O₂ and N₂ molecules, with no correction. The quench is many orders of magnitude faster than any real melt's, and the glass has no hydrogen or pores, so a deposited film may be denser or lighter. This composition may crystallise or unmix when it is really melted.", "check_against_measurements": "None of these values has been checked against measurements.", "atoms_in_the_cell": {"O": 52, "Si": 25, "Sr": 2}, "shows_crystalline_order": false, "formation_energy_ev_per_atom": -2.951, "r2scan_gap_ev": 4.78, "hse06_gap_ev": 5.835, "relaxation": {"converged": true, "steps": 11, "energy_change_ev": -0.114, "largest_force_left_ev_per_angstrom": 0.048}, "structure_from_the_learned_potential": {"cubic_cell_side_angstrom": 10.618, "positions_angstrom": {"O": [[5.733, 7.354, 1.568], [4.176, 7.699, 10.102], [3.869, 1.922, 0.504], [5.251, 5.365, 10.502], [2.355, 1.145, 2.677], [8.728, 5.675, 7.548], [0.257, 9.62, 1.716], [6.947, 3.049, 2.558], [10.464, 2.268, 6.442], [8.755, 1.198, 2.102], [8.672, 4.689, 4.973], [0.725, 8.549, 7.154], [2.409, 9.529, 0.258], [2.001, 8.173, 3.04], [3.341, 8.509, 5.952], [5.799, 3.467, 4.956], [8.828, 8.185, 8.267], [4.304, 5.043, 8.089], [0.11, 9.211, 9.683], [1.018, 10.283, 4.262], [6.247, 0.948, 1.088], [2.337, 6.532, 7.274], [6.558, 6.704, 8.629], [8.515, 2.199, 8.352], [0.928, 3.528, 4.362], [3.75, 10.435, 4.344], [6.356, 1.088, 4.123], [5.21, 8.258, 4.067], [8.041, 1.091, 6.073], [6.503, 5.724, 6.092], [2.151, 3.54, 1.885], [10.093, 3.922, 2.24], [2.937, 9.046, 8.353], [2.256, 1.637, 5.436], [5.684, 5.702, 3.565], [5.761, 9.959, 5.952], [7.635, 7.438, 3.171], [6.692, 4.112, 8.642], [2.08, 3.93, 6.796], [10.074, 8.229, 3.774], [3.952, 5.283, 5.521], [4.682, 10.283, 9.954], [3.382, 6.316, 1.589], [7.991, 9.648, 4.551], [5.955, 1.765, 9.273], [7.782, 2.923, 0.153], [8.663, 6.268, 10.191], [1.26, 5.723, 2.955], [1.084, 7.318, 0.749], [8.502, 7.308, 5.63], [4.398, 2.649, 2.966], [9.809, 10.587, 7.67]], "Si": [[7.541, 1.893, 1.444], [1.289, 2.887, 5.825], [1.948, 6.859, 2.072], [10.164, 9.075, 8.17], [8.574, 8.173, 4.304], [5.486, 5.057, 5.057], [2.312, 8.15, 7.162], [4.5, 9.263, 5.13], [0.936, 4.149, 2.803], [8.17, 5.752, 6.026], [7.258, 2.74, 9.222], [3.196, 2.315, 1.94], [7.017, 0.105, 5.231], [3.16, 5.178, 6.938], [9.243, 1.376, 7.172], [0.909, 8.925, 0.412], [8.238, 6.71, 8.736], [5.148, 1.087, 10.516], [2.358, 0.584, 4.193], [5.826, 2.535, 3.654], [4.612, 6.667, 0.621], [5.688, 5.352, 8.903], [3.567, 9.151, 9.815], [0.66, 9.11, 3.204], [6.011, 7.241, 3.14]], "Sr": [[8.251, 5.248, 1.574], [9.137, 2.57, 4.066]]}}, "structure_relaxed_by_dft": {"cubic_cell_side_angstrom": 10.618, "positions_angstrom": {"O": [[5.693, 7.399, 1.549], [4.152, 7.676, 10.069], [3.825, 1.862, 0.514], [5.247, 5.381, 10.508], [2.316, 1.168, 2.707], [8.722, 5.658, 7.503], [0.275, 9.674, 1.688], [6.985, 3.029, 2.569], [10.451, 2.293, 6.456], [8.736, 1.113, 2.166], [8.65, 4.679, 4.917], [0.742, 8.538, 7.134], [2.419, 9.514, 0.261], [1.966, 8.177, 3.035], [3.34, 8.499, 5.946], [5.788, 3.515, 4.926], [8.844, 8.175, 8.217], [4.342, 5.016, 8.083], [0.126, 9.181, 9.659], [0.998, 10.283, 4.259], [6.227, 0.938, 1.123], [2.374, 6.537, 7.328], [6.574, 6.692, 8.621], [8.492, 2.177, 8.356], [0.947, 3.54, 4.384], [3.738, 10.466, 4.369], [6.359, 1.114, 4.17], [5.196, 8.31, 4.056], [8.062, 1.077, 6.084], [6.51, 5.763, 6.057], [2.201, 3.567, 1.911], [10.137, 3.845, 2.237], [2.941, 9.071, 8.347], [2.215, 1.629, 5.472], [5.631, 5.755, 3.562], [5.752, 9.968, 5.976], [7.6, 7.455, 3.156], [6.732, 4.117, 8.729], [2.087, 3.937, 6.819], [10.027, 8.261, 3.69], [3.935, 5.304, 5.532], [4.711, 10.256, 9.963], [3.354, 6.328, 1.585], [7.966, 9.66, 4.551], [5.931, 1.774, 9.311], [7.826, 2.827, 0.176], [8.713, 6.275, 10.141], [1.213, 5.726, 2.938], [1.041, 7.332, 0.765], [8.537, 7.298, 5.582], [4.414, 2.598, 2.96], [9.843, 10.59, 7.667]], "Si": [[7.557, 1.834, 1.479], [1.281, 2.905, 5.848], [1.915, 6.864, 2.067], [10.176, 9.068, 8.15], [8.545, 8.185, 4.276], [5.469, 5.096, 5.05], [2.326, 8.15, 7.174], [4.497, 9.286, 5.145], [0.953, 4.136, 2.816], [8.182, 5.742, 5.976], [7.262, 2.713, 9.267], [3.193, 2.3, 1.95], [7.01, 0.116, 5.259], [3.175, 5.18, 6.962], [9.252, 1.377, 7.187], [0.909, 8.931, 0.4], [8.26, 6.692, 8.699], [5.142, 1.069, 10.545], [2.331, 0.598, 4.219], [5.845, 2.552, 3.647], [4.592, 6.672, 0.614], [5.709, 5.352, 8.916], [3.569, 9.151, 9.814], [0.643, 9.136, 3.171], [5.982, 7.276, 3.123]], "Sr": [[8.358, 5.25, 1.516], [9.172, 2.533, 4.045]]}}, "run_times": ["a learned potential's quench at 7 K/ps in LAMMPS, 4 melts to a run, 4 runs (400 atoms): 4,424 to 4,548 s each on 4 vCPUs (AMD EPYC).", "a learned potential's quench of 6 small cells in LAMMPS (79 atoms): 205 s on 4 vCPUs (AMD EPYC).", "r²SCAN relaxation, 6 runs (79 to 80 atoms): 18 to 76 s each on 16 vCPUs (AMD EPYC, Intel Xeon).", "r²SCAN single point, 6 runs (79 to 80 atoms): 7 to 29 s each on 16 vCPUs (AMD EPYC, Intel Xeon).", "HSE06 single point, 6 runs (79 to 80 atoms): 13 to 25 s each on 16 vCPUs (AMD EPYC, Intel Xeon)."]}